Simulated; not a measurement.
{"series": "Grain boundaries in TaC (rock salt): the misorientation of the (111) twin, on other planes through [1-10]", "what_changes": "the plane's inclination to (111)", "about": "These values are gathered from the members' own records, and the series may have further members that aren't given here. A pair of members is compared in the methods that have both. The methods disagree on it if two put it in opposite orders, each by more than any stated margin, and it's otherwise too close to tell if one is within that margin. Signs are counted likewise. A percentage is null where the mean size is within the margin. Agreement between methods doesn't show that they're right.", "quantities": [{"quantity": "the boundary's energy, in J/m²", "methods_and_checks": [{"for": ["0°, Σ3 (111)[1-10] symmetric tilt boundary", "35.3°, Σ3 (110)/(114)[1-10] asymmetric tilt boundary", "90°, Σ3 (112)[1-10] symmetric tilt boundary"], "about": "DFT at 0 K in the DFT code, on the lowest form that a search with potentials found, but for any that was set aside. r²SCAN relaxed it, and PBEsol and RPBE are single points, scaled to their own bulk volumes. The boundary has the crystal's own composition. The parted faces keep the boundary's repeat, or a small multiple of it, with no larger reconstruction, and may keep part of the boundary. A larger repeat or a further search may find a weaker cut. Our energies of conducting compounds' boundaries have no lab check, as we found no usable measurement."}, {"for": ["43.3°, Σ3 (55-1)/(117)[1-10] asymmetric tilt boundary", "54.7°, Σ3 (22-1)/(001)[1-10] asymmetric tilt boundary", "70.5°, Σ3 (11-1)/(-1-15)[1-10] asymmetric tilt boundary"], "about": "DFT at 0 K in the DFT code, on the lowest form that a search with potentials found, but for any that was set aside. r²SCAN relaxed it, and PBEsol and RPBE are single points, scaled to their own bulk volumes. The boundary has the crystal's own composition. The parted faces keep the boundary's repeat, with no larger reconstruction, and may keep part of the boundary. A larger repeat or a further search may find a weaker cut. Our energies of conducting compounds' boundaries have no lab check, as we found no usable measurement."}], "members": [{"member": "0°, Σ3 (111)[1-10] symmetric tilt boundary", "note": "On average its cut runs about 3 Å to one side of the boundary's plane, so one face may keep most or all of the boundary.", "r²SCAN": 0.221, "PBEsol": 0.209, "RPBE": 0.218}, {"member": "35.3°, Σ3 (110)/(114)[1-10] asymmetric tilt boundary", "r²SCAN": 1.518, "PBEsol": 1.508, "RPBE": 1.414}, {"member": "43.3°, Σ3 (55-1)/(117)[1-10] asymmetric tilt boundary", "note": "Few or none of the search's random starts led straight to this form, so a lower one may well exist. On average its cut runs about 2 Å to one side of the boundary's plane, so one face may keep most or all of the boundary.", "r²SCAN": 1.77, "PBEsol": 1.742, "RPBE": 1.635}, {"member": "54.7°, Σ3 (22-1)/(001)[1-10] asymmetric tilt boundary", "note": "On average its cut runs about 4 Å to one side of the boundary's plane, so one face may keep most or all of the boundary.", "r²SCAN": 2.017, "PBEsol": 1.989, "RPBE": 1.862}, {"member": "70.5°, Σ3 (11-1)/(-1-15)[1-10] asymmetric tilt boundary", "r²SCAN": 2.075, "PBEsol": 2.092, "RPBE": 1.876}, {"member": "90°, Σ3 (112)[1-10] symmetric tilt boundary", "r²SCAN": 2.143, "PBEsol": 2.278, "RPBE": 2.005}], "agreement": {"margin": 0.02, "all methods": {"on_each_member's_sign": {"agree": 6, "disagree": 0}, "on_each_pair's_order": {"agree": 14, "disagree": 0, "too_close_to_tell": 1}}, "PBEsol against r²SCAN": {"on_each_member's_sign": {"agree": 6, "disagree": 0}, "on_each_pair's_order": {"agree": 15, "disagree": 0}, "mean_difference": 0.0123, "mean_absolute_difference_as_percent_of_the_mean_size": 2.4, "mean_absolute_difference_in_changes_between_members_as_percent_of_their_mean_size": 8.3}, "RPBE against r²SCAN": {"on_each_member's_sign": {"agree": 6, "disagree": 0}, "on_each_pair's_order": {"agree": 14, "disagree": 0, "too_close_to_tell": 1}, "mean_difference": -0.122, "mean_absolute_difference_as_percent_of_the_mean_size": 7.5, "mean_absolute_difference_in_changes_between_members_as_percent_of_their_mean_size": 9.9}}}, {"quantity": "the work of separation, in J/m²", "methods_and_checks": [{"for": ["0°, Σ3 (111)[1-10] symmetric tilt boundary", "35.3°, Σ3 (110)/(114)[1-10] asymmetric tilt boundary", "90°, Σ3 (112)[1-10] symmetric tilt boundary"], "about": "DFT at 0 K in the DFT code, on the lowest form that a search with potentials found, but for any that was set aside. r²SCAN relaxed it, and PBEsol and RPBE are single points, scaled to their own bulk volumes. The boundary has the crystal's own composition. The parted faces keep the boundary's repeat, or a small multiple of it, with no larger reconstruction, and may keep part of the boundary. A larger repeat or a further search may find a weaker cut. Our energies of conducting compounds' boundaries have no lab check, as we found no usable measurement."}, {"for": ["43.3°, Σ3 (55-1)/(117)[1-10] asymmetric tilt boundary", "54.7°, Σ3 (22-1)/(001)[1-10] asymmetric tilt boundary", "70.5°, Σ3 (11-1)/(-1-15)[1-10] asymmetric tilt boundary"], "about": "DFT at 0 K in the DFT code, on the lowest form that a search with potentials found, but for any that was set aside. r²SCAN relaxed it, and PBEsol and RPBE are single points, scaled to their own bulk volumes. The boundary has the crystal's own composition. The parted faces keep the boundary's repeat, with no larger reconstruction, and may keep part of the boundary. A larger repeat or a further search may find a weaker cut. Our energies of conducting compounds' boundaries have no lab check, as we found no usable measurement."}], "members": [{"member": "0°, Σ3 (111)[1-10] symmetric tilt boundary", "note": "On average its cut runs about 3 Å to one side of the boundary's plane, so one face may keep most or all of the boundary.", "r²SCAN": 6.26, "PBEsol": 6.81, "RPBE": 5.36}, {"member": "35.3°, Σ3 (110)/(114)[1-10] asymmetric tilt boundary", "r²SCAN": 4.59, "PBEsol": 4.99, "RPBE": 3.81}, {"member": "43.3°, Σ3 (55-1)/(117)[1-10] asymmetric tilt boundary", "note": "Few or none of the search's random starts led straight to this form, so a lower one may well exist. On average its cut runs about 2 Å to one side of the boundary's plane, so one face may keep most or all of the boundary.", "r²SCAN": 3.95, "PBEsol": 4.31, "RPBE": 3.25}, {"member": "54.7°, Σ3 (22-1)/(001)[1-10] asymmetric tilt boundary", "note": "On average its cut runs about 4 Å to one side of the boundary's plane, so one face may keep most or all of the boundary.", "r²SCAN": 3.37, "PBEsol": 3.73, "RPBE": 2.77}, {"member": "70.5°, Σ3 (11-1)/(-1-15)[1-10] asymmetric tilt boundary", "r²SCAN": 4.43, "PBEsol": 4.86, "RPBE": 3.78}, {"member": "90°, Σ3 (112)[1-10] symmetric tilt boundary", "r²SCAN": 4.24, "PBEsol": 4.62, "RPBE": 3.53}], "agreement": {"margin": 0.04, "all methods": {"on_each_member's_sign": {"agree": 6, "disagree": 0}, "on_each_pair's_order": {"agree": 14, "disagree": 0, "too_close_to_tell": 1}}, "PBEsol against r²SCAN": {"on_each_member's_sign": {"agree": 6, "disagree": 0}, "on_each_pair's_order": {"agree": 15, "disagree": 0}, "mean_difference": 0.413, "mean_absolute_difference_as_percent_of_the_mean_size": 9.2, "mean_absolute_difference_in_changes_between_members_as_percent_of_their_mean_size": 7.1}, "RPBE against r²SCAN": {"on_each_member's_sign": {"agree": 6, "disagree": 0}, "on_each_pair's_order": {"agree": 14, "disagree": 0, "too_close_to_tell": 1}, "mean_difference": -0.723, "mean_absolute_difference_as_percent_of_the_mean_size": 16.2, "mean_absolute_difference_in_changes_between_members_as_percent_of_their_mean_size": 11.5}}}, {"quantity": "the excess volume, in Å³/Å²", "methods_and_checks": [{"for": ["0°, Σ3 (111)[1-10] symmetric tilt boundary", "35.3°, Σ3 (110)/(114)[1-10] asymmetric tilt boundary", "90°, Σ3 (112)[1-10] symmetric tilt boundary"], "about": "DFT at 0 K in the DFT code, on the lowest form that a search with potentials found, but for any that was set aside. r²SCAN relaxed it, and PBEsol and RPBE are single points, scaled to their own bulk volumes. The boundary has the crystal's own composition. The parted faces keep the boundary's repeat, or a small multiple of it, with no larger reconstruction, and may keep part of the boundary. A larger repeat or a further search may find a weaker cut. Our energies of conducting compounds' boundaries have no lab check, as we found no usable measurement."}, {"for": ["43.3°, Σ3 (55-1)/(117)[1-10] asymmetric tilt boundary", "54.7°, Σ3 (22-1)/(001)[1-10] asymmetric tilt boundary", "70.5°, Σ3 (11-1)/(-1-15)[1-10] asymmetric tilt boundary"], "about": "DFT at 0 K in the DFT code, on the lowest form that a search with potentials found, but for any that was set aside. r²SCAN relaxed it, and PBEsol and RPBE are single points, scaled to their own bulk volumes. The boundary has the crystal's own composition. The parted faces keep the boundary's repeat, with no larger reconstruction, and may keep part of the boundary. A larger repeat or a further search may find a weaker cut. Our energies of conducting compounds' boundaries have no lab check, as we found no usable measurement."}], "members": [{"member": "0°, Σ3 (111)[1-10] symmetric tilt boundary", "note": "On average its cut runs about 3 Å to one side of the boundary's plane, so one face may keep most or all of the boundary.", "r²SCAN": 0.06}, {"member": "35.3°, Σ3 (110)/(114)[1-10] asymmetric tilt boundary", "r²SCAN": 0.1}, {"member": "43.3°, Σ3 (55-1)/(117)[1-10] asymmetric tilt boundary", "note": "Few or none of the search's random starts led straight to this form, so a lower one may well exist. On average its cut runs about 2 Å to one side of the boundary's plane, so one face may keep most or all of the boundary.", "r²SCAN": 0.1}, {"member": "54.7°, Σ3 (22-1)/(001)[1-10] asymmetric tilt boundary", "note": "On average its cut runs about 4 Å to one side of the boundary's plane, so one face may keep most or all of the boundary.", "r²SCAN": 0.11}, {"member": "70.5°, Σ3 (11-1)/(-1-15)[1-10] asymmetric tilt boundary", "r²SCAN": 0.35}, {"member": "90°, Σ3 (112)[1-10] symmetric tilt boundary", "r²SCAN": 0.4}]}]}